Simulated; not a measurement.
{"reaction": "Co(acac)2 + SiH2Cl2 → CoH(acac) + SiHCl2OC(CH3)(CHC(CH3)(O))", "what": "Exchange of ligands in the gas: acac on Co changes places with H on the Si of SiH2Cl2.", "abbreviations": {"acac": "acetylacetonate, C5H7O2"}, "about": "One reaction of two uncharged molecules in the gas. The first is a precursor for atomic layer or chemical vapour deposition, a fragment of one or the product of its earlier exchanges, and the other a co-reactant, etchant, by-product or radical that it may meet. Such reactions run where doses overlap, and are only analogues of those on a surface. The reaction was listed by rule, so the same pair may react faster in another way, and its molecules may never have been made. Each is taken as a monomer, though some, such as BH3 and many of Al's, dimerise. Formulas show which atoms are joined, and no multiple bonds.", "method": {"program": "PySCF 2.15.1, in Gaussian basis sets with density fitting. Elements beyond Kr have scalar-relativistic core potentials, and lighter ones no relativity.", "search": "The learned potential OrbMol-v2 searched each molecule's shapes, conformers and spins. It sought the path from random guesses with the bonds half made, and by drawing the free molecules together, and followed each saddle down on both sides. Isomers of one complex are taken to interconvert freely.", "structures": "The lowest few forms of each molecule and the lowest path's saddles were relaxed in ωB97X-D3(BJ), in def2-TZVP with def2-SVP on C and H. So were that path's intermediates, and the reactants' complex and the deepest one where the potential binds them by over 34 kJ/mol, in one whole spin. That functional also gave the harmonic vibrations (by finite differences), the dipoles, the Mayer bond orders and the Hirshfeld charges, whose free atoms are spherical, spin-restricted Hartree–Fock ones.", "energies": "Single points on those structures in def2-TZVPD, with no counterpoise correction. ωB97M-V is the main method, and each molecule has the spin that is lowest in it. Open shells are unrestricted, and so is a singlet saddle, pair's complex or molecule with a partly filled d shell, where ωB97X-D3(BJ) finds that lower. Those states were tested for stability only in that functional, from which the others start. The d⁰ molecules of Cr, Ru and Os were tested too, unless a doubt says otherwise, but are taken as open shells only where all four functionals prefer that by 8 kJ/mol or more, since exact exchange favours it. Other singlet molecules are restricted and untested. r²SCAN has no exact exchange, and usually puts barriers too low. Spin–orbit coupling is left out, but for the levels of free O, OH and halogen atoms, which are from separate first-order PBE0 runs in our DFT code.", "thermal_terms": "Ideal gases at 1 bar, of rigid rotors with unscaled harmonic vibrations, each in one conformer. The entropy of modes under about 100 cm⁻¹ is damped by Grimme's formula. All the methods share these terms.", "rates": "Transition-state theory from the free reactants over each saddle, with Eckart's tunnelling. That is in series with their meeting, as hard spheres 5 Å across, and with the products' parting, by detailed balance with such a meeting (or for a single product, with its falling apart at kT/h). They're forward rates, in the limit of high pressure, with any complex in a steady state. An error of 10 kJ/mol changes one eightfold at 300 °C. The shared entropies' error can be tenfold too, and isn't in the spread."}, "known_errors": ["Against measurements on small molecules, ωB97M-V missed three of our five marks. Its reaction enthalpies are off by 7 kJ/mol on average (8%) in 27 cases with no transition metal, which passed, and by 20 (24%) in 14 with one, which missed. Its 16 rates of abstraction are off threefold on average, which passed. Its 12 other rates are off twentyfold, and their changes between like cases by 106%, which missed. The worst are its only two of transition metals: Ti(NMe2)4 with NH3 is ten million times too slow, for no known reason, and Fe(CO)4 with H2, which changes spin, 20,000 times too fast. Its 20 activation energies are off by 7 kJ/mol (42%), which missed. In that order CCSD(T), which lacks that Ti case, is off by 6%, 16%, elevenfold, eightfold and 21%. Four more cases have no calculated rate. Nearly all the rates are of silanes and germanes, and none is of Mo, W, Ru, Rh or Ir, nor of an exchange between centres, a silylation, an addition to an oxo or a transfer of O.", "In 47 random cases with a rate, most of them small, a separate search from other random starts gave one over ten times higher in 1 (2%), by 300,000 times, and over ten times lower in 2.", "DFT refines only the potential's lowest saddle for a stage, unless that fails. "], "molecules": {"Co(acac)2": {"spin": "quartet", "reacting_bonds": ["Co–O 1.95 Å, order 0.48; summed over that group's 2 donor atoms, 0.97"], "charges_e": ["Co +0.43"], "dipole_D": 0.01, "symmetry_number": 4}, "SiH2Cl2": {"spin": "singlet", "reacting_bonds": ["Si–H 1.47 Å, order 0.94"], "charges_e": ["Si +0.35"], "dipole_D": 1.23, "symmetry_number": 2}, "CoH(acac)": {"spin": "quartet", "reacting_bonds": ["Co–H 1.58 Å, order 0.98"], "charges_e": ["Co +0.37"], "dipole_D": 4.15, "symmetry_number": 1}, "SiHCl2OC(CH3)(CHC(CH3)(O))": {"spin": "singlet", "reacting_bonds": ["Si–O 1.72 Å, order 0.91; summed over that group's 2 donor atoms, 1.53"], "charges_e": ["Si +0.37"], "dipole_D": 7.46, "symmetry_number": 1}}, "reaction_enthalpy_at_298_K_kJ_mol": {"ωB97M-V": 111.5, "PW6B95-D3(BJ)": 114.9, "PBE0-D3(BJ)": 116.5, "r²SCAN-D4": 117.5, "range": "6.0 kJ/mol, 5% of their mean size", "signs": "agree"}, "of_which_zero_point_kJ_mol": -3.1, "reaction_entropy_at_298_K_J_mol_K": 20.3, "ωB97M-V_reaction_free_energy_at_1_bar_kJ_mol": {"100 °C": 103.4, "200 °C": 100.6, "300 °C": 97.6, "400 °C": 94.5}, "paths": [{"whole_spin": "quartet", "tries": 280, "path": "The lowest that one search found. A lower one may exist.", "another_search": "Those tries were in two searches, of which the other gave a path that DFT didn't confirm whole.", "stages": [{"saddle_between": "the reactants' complex and an intermediate with both the old and the new bonds, by descents on the potential, whose saddle is like this one", "imaginary_mode_cm-1": "77i", "enthalpy_over_the_free_reactants_at_298_K_kJ_mol": {"ωB97M-V": 48.9, "PW6B95-D3(BJ)": 48.9, "PBE0-D3(BJ)": 52.1, "r²SCAN-D4": 50.6, "range": "3.2 kJ/mol, 6% of their mean size", "signs": "agree"}, "of_which_zero_point_kJ_mol": 4.0, "entropy_at_298_K_J_mol_K": -186.9, "parting": ["Co–O 2.02 Å, order 0.39; summed over that group's 2 donor atoms, 0.57", "Si–H 1.61 Å, order 0.63"], "forming": ["Co–H 1.73 Å, order 0.36", "Si–O 1.79 Å, order 0.73"], "other_bonds_between_the_two": ["Co–Si 2.83 Å, order 0.22"], "charge_on_the_first_reactants_atoms_e": 0.2, "spin_on_them": 2.92, "structure_Å": "Co 0.00 0.00 0.00; C 2.10 -1.26 -3.57; H 3.19 -1.28 -3.70; H 1.70 -2.28 -3.46; H 1.67 -0.80 -4.48; C 1.70 -0.41 -2.39; O 0.77 -0.82 -1.67; C 2.43 0.83 -2.18; H 3.38 0.93 -2.69; C 1.99 1.88 -1.44; C 2.83 3.10 -1.22; H 2.36 3.97 -1.72; H 3.85 2.96 -1.59; H 2.85 3.32 -0.14; O 0.80 1.85 -0.83; C 2.36 -0.04 3.53; H 3.34 -0.11 3.04; H 2.21 1.01 3.83; H 2.35 -0.68 4.43; C 1.29 -0.42 2.53; O 1.27 0.28 1.47; C 0.41 -1.48 2.83; H 0.55 -1.99 3.79; C -0.62 -1.95 2.00; C -1.48 -3.10 2.46; H -1.19 -3.48 3.45; H -2.53 -2.78 2.49; H -1.41 -3.92 1.72; O -0.92 -1.49 0.85; Cl -0.21 4.40 -1.46; Si -0.84 2.38 -1.28; H -1.23 1.19 -0.28; H -2.24 2.83 -1.05; Cl -0.94 1.57 -3.19"}, {"saddle_between": "an intermediate with both the old and the new bonds and the products' complex, by descents on the potential, whose saddle is like this one", "imaginary_mode_cm-1": "61i", "enthalpy_over_the_free_reactants_at_298_K_kJ_mol": {"ωB97M-V": 52.8, "PW6B95-D3(BJ)": 46.9, "PBE0-D3(BJ)": 49.3, "r²SCAN-D4": 43.2, "range": "9.6 kJ/mol, 20% of their mean size", "signs": "agree"}, "of_which_zero_point_kJ_mol": 5.7, "entropy_at_298_K_J_mol_K": -185.1, "parting": ["Co–O 2.06 Å, order 0.26", "Si–H 1.66 Å, order 0.53"], "forming": ["Co–H 1.69 Å, order 0.45", "Si–O 1.72 Å, order 0.94; summed over that group's 2 donor atoms, 1.02"], "other_bonds_between_the_two": ["Co–Si 2.44 Å, order 0.42", "Co–H 1.88 Å, order 0.25"], "charge_on_the_first_reactants_atoms_e": 0.21, "spin_on_them": 2.84, "structure_Å": "Co 0.00 0.00 0.00; C 2.72 -1.43 -4.57; H 3.59 -0.92 -5.00; H 1.98 -1.64 -5.36; H 3.02 -2.40 -4.15; C 2.04 -0.62 -3.51; O 1.08 -1.26 -2.91; C 2.45 0.67 -3.22; H 3.25 1.09 -3.82; C 1.88 1.50 -2.20; C 2.34 2.93 -2.09; H 2.37 3.22 -1.03; H 3.32 3.09 -2.56; H 1.60 3.56 -2.59; O 0.99 1.11 -1.41; C 2.23 0.22 3.60; H 2.91 1.04 3.31; H 2.78 -0.72 3.48; H 1.94 0.34 4.66; C 1.04 0.21 2.68; O 1.31 0.10 1.44; C -0.26 0.34 3.21; H -0.35 0.43 4.29; C -1.45 0.36 2.46; C -2.77 0.51 3.16; H -3.29 1.40 2.77; H -2.67 0.60 4.25; H -3.40 -0.36 2.93; O -1.52 0.25 1.19; Cl -1.64 -2.45 -2.59; Si -0.45 -0.80 -2.26; H 0.16 -1.45 -0.86; H -1.29 0.14 -1.36; Cl -0.93 0.43 -3.92"}], "lowest_complexes_found": [{"what": "the products' complex", "enthalpy_over_the_free_reactants_at_298_K_kJ_mol": {"ωB97M-V": 9.5, "PW6B95-D3(BJ)": 3.6, "PBE0-D3(BJ)": 6.3, "r²SCAN-D4": 5.2, "range": "5.9 kJ/mol, of values near zero", "signs": "agree"}, "entropy_at_298_K_J_mol_K": -175.2, "parting": ["Co–O 3.10 Å, order 0.00", "Si–H 1.60 Å, order 0.56"], "forming": ["Co–H 1.70 Å, order 0.39", "Si–O 1.78 Å, order 0.79; summed over that group's 2 donor atoms, 1.52"], "other_bonds_between_the_two": ["Co–Cl 2.25 Å, order 0.67", "Co–Si 2.74 Å, order 0.22"], "charge_on_the_first_reactants_atoms_e": 0.28, "spin_on_them": 2.84}, {"what": "an intermediate with both the old and the new bonds", "enthalpy_over_the_free_reactants_at_298_K_kJ_mol": {"ωB97M-V": 31.8, "PW6B95-D3(BJ)": 32.4, "PBE0-D3(BJ)": 36.0, "r²SCAN-D4": 35.1, "range": "4.2 kJ/mol, 12% of their mean size", "signs": "agree"}, "entropy_at_298_K_J_mol_K": -174.3, "parting": ["Co–O 2.04 Å, order 0.36; summed over that group's 2 donor atoms, 0.51", "Si–H 1.65 Å, order 0.57"], "forming": ["Co–H 1.71 Å, order 0.42", "Si–O 1.72 Å, order 0.83"], "other_bonds_between_the_two": ["Co–Si 2.77 Å, order 0.22"], "charge_on_the_first_reactants_atoms_e": 0.23, "spin_on_them": 2.92}]}], "rates": {"°C": [100, 200, 300, 400], "log10_rate_constant_cm3_per_molecule_and_s": {"ωB97M-V": [-24.2, -22.1, -21.0, -20.2], "PW6B95-D3(BJ)": [-24.6, -21.8, -20.7, -19.9], "PBE0-D3(BJ)": [-24.8, -22.1, -20.9, -20.1], "r²SCAN-D4": [-25.0, -21.9, -20.7, -19.9], "range": [0.8, 0.3, 0.3, 0.3]}, "ωB97M-V_log10_chance_per_collision": [-14.7, -12.5, -11.5, -10.7], "ωB97M-V_limited_at_300_°C_by": "a saddle", "ωB97M-V_tunnelling_factor_at_the_highest_saddle": [1.0, 1.0, 1.0, 1.0]}, "run_times": ["search over shapes, conformers and spins, with the learned potential OrbMol-v2 (29 atoms): 114 s on 16 vCPUs (Intel Xeon).", "ωB97X-D3(BJ) relaxations and vibrations, and single points in four functionals, in PySCF (29 atoms): 11,269 s on 16 vCPUs (Intel Xeon).", "search over shapes, conformers and spins, with the learned potential OrbMol-v2, 3 runs (5 to 18 atoms): 13 to 120 s each on 4 vCPUs (AMD EPYC, Intel Xeon).", "ωB97X-D3(BJ) relaxations and vibrations, and single points in four functionals, in PySCF (5 atoms): 66 s on 4 vCPUs (AMD EPYC).", "ωB97X-D3(BJ) relaxations and vibrations, and single points in four functionals, in PySCF, 2 runs (16 to 18 atoms): 1,110 to 2,475 s each on 8 vCPUs (AMD EPYC).", "search for a reaction's path, with the learned potential OrbMol-v2, 2 runs (34 atoms): 2,426 to 5,464 s each on 16 vCPUs (AMD EPYC).", "a saddle search in PySCF, with no result as it passed its time limit: 60,004 s on 32 vCPUs (AMD EPYC).", "ωB97X-D3(BJ) saddle search and vibrations, and single points in four functionals, in PySCF (34 atoms): 45,419 s on 60 vCPUs (AMD EPYC).", "ωB97X-D3(BJ) relaxation of a complex, its vibrations, and single points in four functionals, in PySCF, 3 runs (34 atoms): 15,182 to 28,471 s each on 32 vCPUs (AMD EPYC).", "ωB97X-D3(BJ) saddle search and vibrations, and single points in four functionals, in PySCF, 2 runs (34 atoms): 14,296 to 18,096 s each on 32 vCPUs (AMD EPYC, Intel Xeon)."]}